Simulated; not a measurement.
{"formula": "Y6RhTe5", "space_group": "C2/m", "property": "magnetic ground state among collinear orders", "method": {"name": "r²SCAN+rVV10", "program": "dft", "known_error": "On metals with no moment on V to Ni or in an f shell in our tests, it told rightly whether a magnet has a net moment or is an antiferromagnet in 4 of 7, gave moments to 7 of 18 that have no magnetic order, and made weak magnets' moments several times too large. Its competing phases and elements may have used any of our builds. Put on one zero, their energies agreed within 0.13 meV per atom in nine of ten, but about one magnetic run in fifty ended in another state."}, "notes": ["The moments are spins alone, and a site's is that within a sphere whose radius is about 0.4 of its atom's shortest bond.", "A label such as Y1 counts that element's sites, in the structure's order.", "The values with spin–orbit coupling rest on a further run, with no atom moved and the spins started along c. All the others leave it out."], "caution": "Some of these results are doubtful; see the notes after them.", "structure": {"cell": {"a": 7.548, "b": 13.016, "c": 7.493, "beta": 109.51}, "sites": [["Y", "4i", 0.2176, 0, 0.7668], ["Y", "8j", 0.2198, 0.1479, 0.2215], ["Rh", "2a", 0, 0, 0], ["Te", "2d", 0, 0.5, 0.5], ["Te", "4g", 0, 0.336, 0], ["Te", "4h", 0, 0.1805, 0.5]], "relaxed_in": "r²SCAN+rVV10", "starting_structure": "a guess, made by putting other elements into another crystal's structure, and relaxing or resizing it with learned potentials"}, "values": {"magnetic_order": "ferromagnetic", "kind_of_order_is_decided_in_this_method": false, "net_moment_μB_per_formula_unit": 0.93, "magnetisation_T": 0.031, "site_moments_μB": {"Y1": 0.05, "Y2": 0.05, "Rh": -0.07}, "spin_polarisation_at_fermi_level_percent": -59, "with_spin_orbit": {"net_spin_moment_μB_per_formula_unit": 0.43}, "without_it_on_the_same_k_points": {"net_spin_moment_μB_per_formula_unit": 0.43}, "list_of_orders": [{"order": "parallel spins", "energy_meV_per_magnetic_atom": 0}, {"order": "no moments", "energy_meV_per_magnetic_atom": 1.5}]}, "ground_state": {"method": "r²SCAN+rVV10", "program": "dft", "energy_above_hull_meV_per_atom": 0}, "notes_on_the_results": {"notes": ["By their coarse meshes of k-points, the list's energies can be several meV off.", "The polarisation is averaged over about 0.1 eV, and is negative since it favours the minority spin.", "The magnetic order is undecided, since the lowest states are too close to rank with confidence. One of them has no moments, and the values are for another. The pairs that Te bridges at over 140° are Y–Te–Y at 6.14 to 6.75 Å (164 to 180°), all parallel. DFT often gives a metal weak moments that the real one lacks, so this one's may not be real.", "No state is clearly lower than this one, of those found from seven collinear starts. The list's distances and energies, per Y or Rh atom, are from rougher runs with fewer k-points, on the structure relaxed from parallel spins. With the two compared states relaxed and with the full k-points, the best other state lies 0.9 meV per Y or Rh atom higher. One rougher run, whose opposed spins are slight within the atomic spheres, ended 0.5 meV per Y or Rh atom below parallel spins, and isn't counted among the other states.", "Its states at the Fermi level have no value with spin–orbit coupling, since the ground state and the further runs with it and without it don't all have the same net moment, which may or may not be the coupling's doing."]}}